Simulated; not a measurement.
{"material": "Pnma K₂SO₄(100) on F-43m AlAs(110)", "family": "junctions of semiconductors and insulators", "design": {"substrate": "AlAs", "film": "K2SO4", "fit": 1}, "method": "One abrupt interface between two stoichiometric slabs in vacuum, at 0 K, with the film strained to the substrate. Indices are on the axes of each space group's standard setting. Each crystal was relaxed beforehand in r²SCAN+rVV10 in VASP. The learned potential PET-MAD ranked its faces and endings, and with D3 chose the arrangement, and but for magnetic metals and some other magnets set the film's thinning and inner displacements and each slab's far face, which DFT holds as they are. r²SCAN+rVV10 in our DFT code (PAW, 480 eV, dipole correction) relaxed up to 6 Å on each side of the interface, and the same atoms of each slab alone, for up to three pairs of endings. The values are those of the pair with the highest work of separation less the cost of its two cuts, which is the potential's less what the bare slabs gain in DFT. Band edges are those of the unstrained bulk crystals in HSE06, plus any spin–orbit shift from r²SCAN in VASP, lined up by the atoms' potentials in each slab's middle, and followed to the interface along any field there.", "check_against_measurements": {"summary": "The valence offsets were compared with published measurements on 103 pairs, whatever face was measured, and the conduction offsets on 40, many of them derived from measured gaps. They were 0.91 and 0.93 eV off (root mean square). Half of the valence offsets were within 0.38 eV, but 19 missed by over 1 eV, and the worst by 3.9 eV. Sorted afterwards, those with a face that is said to be made neutral by a partly filled plane, or with a warning of a field, did no better than predicting no change, and those with a gap of over 6 eV were about 1.2 eV off. The work and the dipole are unchecked. About a fifth of the library was added after this comparison: most of its magnets, ordered alloys and semimetals, every crystal of over 24 atoms, and those with Pr, Nd or a noble gas.", "properties": {"valence offset": {"bar": "missed, with a mean error in a change of 0.92 eV, against a bar of 0.35 and 1.76 for predicting no change", "least_change_taken_as_resolved": "0.95 eV"}, "conduction offset": {"bar": "missed, with a mean error in a change of 0.70 eV, against a bar of 0.35 and 1.42 for predicting no change", "least_change_taken_as_resolved": "0.95 eV"}}}, "known_limit": "Our DFT code often warns that a k-mesh, which is shifted off Γ, lacks the crystal's symmetry. For 107 bulk crystals with that warning, the HSE06 gaps were within 0.1 eV of VASP's. Its effect on the slabs is untested.", "warnings": ["Only those faces of K₂SO₄ that have small cells were tried, so it may have one of lower energy.", "Nothing tests how far the two crystals would react in time, or whether this interface could be grown. Other faces, endings or oxygen contents can give very different values."], "caution": "Some of these results are doubtful; see the notes after them.", "substrate": {"formula": "AlAs", "space_group": "F-43m", "lattice_lengths_A": [5.667, 5.667, 5.667], "face": "(110)", "cells_in_the_ending": 1, "outer_planes_before_relaxing": "AlAs, AlAs at 2.0 Å", "on_the_relaxed_bare_face": "each element's outermost atom lies at a depth of 0.0 Å for As and 0.7 Å for Al", "hse06_gap_eV": 1.98, "r2scan_rvv10_gap_without_spin_orbit_coupling_eV": 1.76, "spin_orbit_coupling_included": true, "bare_ionisation_energy_eV": 5.74, "bare_electron_affinity_eV": 3.76}, "film": {"formula": "K2SO4", "space_group": "Pnma", "lattice_lengths_A": [7.375, 5.676, 9.922], "face": "(100)", "cells_in_the_ending": 1, "outer_planes_before_relaxing": "K, O at 0.3 Å, KO₃ at 1.5 Å, S₂ at 1.9 Å (the cut goes through a plane of K₂O, and leaves it partly filled, with K)", "on_the_relaxed_bare_face": "each element's outermost atom lies at a depth of 0.0 Å for K, 0.3 Å for O and 1.8 Å for S", "note": "The lattice lengths are the unstrained crystal's, and the bare levels the strained film's.", "hse06_gap_eV": 7.58, "r2scan_rvv10_gap_without_spin_orbit_coupling_eV": 6.41, "spin_orbit_coupling_included": false, "bare_ionisation_energy_eV": 6.25, "bare_electron_affinity_eV": -1.33}, "fit": "2 cells of K₂SO₄(100) on 5 of AlAs(110), with [010] along [001], in 113.6 Å² and 230 atoms; the film is strained by +1.0% and −0.2% in the plane and +0.1% along its normal", "values": {"valence_offset_eV": -2.78, "conduction_offset_eV": 2.82, "work_of_separation_J_per_m2": 0.51, "shortest_distance_across_A": 1.83, "interface_dipole_eV": -2.27, "alignment": "straddling (type I), with the lower conduction edge in AlAs and the higher valence edge in AlAs"}, "standard_errors": {}, "definitions": {"valence_offset_eV": "The film's valence edge less the substrate's.", "conduction_offset_eV": "The film's conduction edge less the substrate's.", "work_of_separation_J_per_m2": "The energy to part the interface into two relaxed slabs, with the film still strained.", "shortest_distance_across_A": "The shortest distance between an atom of the substrate and one of the film.", "interface_dipole_eV": "How far joining raises the film's levels against the substrate's, from where a common vacuum level puts them."}, "search": ["the learned potential PET-MAD, with D3's dispersion, relaxed 32 placings of 2 pairs of endings, and has a work of separation of 0.52 J/m² for this one", "AlAs ends, before relaxing and in one cell of its face, in AlAs, AlAs at 2.0 Å", "K₂SO₄ ends, before relaxing and in one cell of its face, in K, O at 0.3 Å, KO₃ at 1.5 Å, S₂ at 1.9 Å (the cut goes through a plane of K₂O, and leaves it partly filled, with K)"], "other_endings": ["in the same DFT with K₂SO₄ ending in KO, KO₃ at 1.3 Å, S₂ at 1.8 Å, KO₃ at 2.2 Å (the cut goes through a plane of K₂O, and leaves it partly filled, with KO), which ranks 0.13 J/m² behind: valence offset −2.21 eV, conduction offset +3.39 eV, dipole −1.35 eV and work of separation 0.41 J/m², with a bare ionisation energy of 6.60 eV for K₂SO₄ and O–Al nearest across (its joined cell's furthest atom, of O, moved 1.69 Å; less sure, for a rearranged joined cell)"], "bonding": "shortest distance across 1.83 Å (O–Al, the film's atom first); contacts within 1.17 times their covalent radii and 0.7 Å of both atoms' shortest: O–Al 1.8 per nm² at 1.83–1.85 Å, K–As 7.0 per nm² at 3.15–3.75 Å, K–Al 1.8 per nm² at 3.20–3.33 Å", "structure": {"cell_A": [[0.0, 5.667, 0.0], [-20.037, 0.0, 0.0], [0.0, 0.0, 50.4]], "symbols": "Al As Al As Al As Al As Al As Al As Al As Al As Al As Al As Al As Al As Al As Al As Al As Al As Al As Al As Al As Al As Al As Al As Al As Al As Al As Al As Al As Al As Al As Al As Al As Al As Al As Al As Al As Al As Al As Al As Al As Al As Al As Al As Al As Al As Al As K O K O O O S S O O O K O K K O K O O O S S O O O K O K K O K O O O S S O O O K O K K O K O O O S S O O O K O K K O K O O O S S O O O K O K K O K O O O S S O O O K O K K O K O O O S S O O O K O K K O K O O O S S O O O K O K K O K O O O S S O O O K O K K O K O O O S S O O O K O K", "substrate_atoms": 90, "positions_from_the_learned_potential_A": [[-16.03, 5.24, 7.72], [-14.03, 4.08, 7.04], [-14.02, 2.85, 9.16], [-16.03, 1.43, 9.27], [-16.03, 5.65, 11.27], [-14.02, 4.22, 11.23], [-14.03, 2.83, 13.26], [-16.03, 1.42, 13.26], [-16.03, 0.0, 15.26], [-14.03, 4.25, 15.26], [-14.03, 2.83, 17.26], [-16.03, 1.42, 17.26], [-16.05, 5.65, 19.22], [-14.03, 4.24, 19.23], [-14.04, 2.8, 21.23], [-16.07, 1.44, 21.19], [-16.08, 5.2, 22.66], [-14.04, 4.12, 23.27], [-12.03, 5.24, 7.72], [-10.02, 4.08, 7.04], [-10.02, 2.85, 9.16], [-12.02, 1.43, 9.27], [-12.02, 5.65, 11.27], [-10.02, 4.22, 11.23], [-10.02, 2.83, 13.26], [-12.02, 1.42, 13.26], [-12.02, 0.0, 15.26], [-10.02, 4.25, 15.26], [-10.02, 2.83, 17.26], [-12.02, 1.42, 17.26], [-12.0, 5.63, 19.21], [-10.0, 4.22, 19.28], [-9.95, 2.81, 21.34], [-12.0, 1.42, 21.18], [-11.98, 5.08, 22.52], [-10.09, 4.02, 23.46], [-8.02, 5.24, 7.72], [-6.01, 4.08, 7.04], [-6.01, 2.85, 9.16], [-8.02, 1.43, 9.27], [-8.01, 5.65, 11.27], [-6.01, 4.22, 11.23], [-6.01, 2.83, 13.26], [-8.01, 1.42, 13.26], [-8.01, 0.0, 15.26], [-6.01, 4.25, 15.26], [-6.01, 2.83, 17.26], [-8.01, 1.42, 17.26], [-8.0, 5.67, 19.3], [-6.01, 4.23, 19.28], [-6.09, 2.87, 21.36], [-8.01, 1.33, 21.36], [-8.13, 5.52, 23.37], [-6.07, 4.09, 23.46], [-4.01, 5.24, 7.72], [-2.01, 4.08, 7.04], [-2.0, 2.85, 9.16], [-4.01, 1.43, 9.27], [-4.01, 5.65, 11.27], [-2.0, 4.22, 11.23], [-2.0, 2.83, 13.26], [-4.01, 1.42, 13.26], [-4.01, 0.0, 15.26], [-2.0, 4.25, 15.26], [-2.0, 2.83, 17.26], [-4.01, 1.42, 17.26], [-4.01, 0.01, 19.28], [-2.0, 4.24, 19.28], [-1.94, 2.89, 21.35], [-4.01, 1.48, 21.29], [-4.08, 5.17, 22.73], [-1.93, 4.26, 23.38], [-0.0, 5.24, 7.72], [-18.04, 4.08, 7.04], [-18.03, 2.85, 9.16], [-0.0, 1.43, 9.27], [-20.04, 5.65, 11.27], [-18.03, 4.22, 11.23], [-18.03, 2.83, 13.26], [0.0, 1.42, 13.26], [0.0, 0.0, 15.26], [-18.03, 4.25, 15.26], [-18.03, 2.83, 17.26], [-20.04, 1.42, 17.26], [-0.0, 0.02, 19.3], [-18.05, 4.24, 19.27], [-18.08, 2.9, 21.35], [-20.01, 1.41, 21.32], [-19.87, 5.6, 23.29], [-17.98, 4.06, 23.5], [-7.12, 4.23, 43.36], [-4.45, 4.22, 43.04], [-1.3, 4.24, 42.01], [-8.6, 0.21, 42.03], [-8.64, 2.64, 42.02], [-0.7, 1.4, 41.92], [-4.45, 4.24, 41.56], [-9.3, 1.41, 41.5], [-5.86, 4.24, 41.06], [-3.76, 5.45, 41.04], [-3.76, 3.04, 41.02], [-6.0, 1.4, 40.73], [-9.2, 1.41, 40.02], [-8.21, 4.24, 39.74], [-2.15, 1.4, 39.63], [-1.0, 4.24, 39.38], [-4.26, 4.24, 38.36], [-6.66, 0.19, 38.17], [-6.66, 2.61, 38.17], [-4.57, 1.41, 38.14], [-0.97, 4.24, 37.9], [-5.97, 1.41, 37.65], [-9.58, 4.24, 37.41], [-1.67, 5.45, 37.38], [-1.63, 3.02, 37.38], [-9.28, 1.4, 37.18], [-6.01, 1.41, 36.18], [-7.18, 4.22, 36.02], [-3.16, 1.42, 35.84], [-4.32, 4.23, 35.68], [-1.07, 4.24, 34.67], [-8.68, 0.2, 34.48], [-8.7, 2.62, 34.47], [-0.77, 1.42, 34.44], [-4.37, 4.24, 34.2], [-9.38, 1.4, 33.96], [-5.78, 4.24, 33.72], [-3.7, 5.46, 33.69], [-3.67, 3.03, 33.68], [-6.08, 1.41, 33.49], [-9.33, 1.39, 32.49], [-8.17, 4.25, 32.32], [-2.17, 1.39, 32.15], [-1.0, 4.24, 31.99], [-4.26, 4.24, 30.98], [-6.64, 0.19, 30.79], [-6.68, 2.61, 30.78], [-4.57, 1.4, 30.75], [-0.93, 4.23, 30.51], [-5.97, 1.41, 30.27], [-9.53, 4.18, 30.05], [-1.58, 5.45, 29.97], [-1.61, 3.02, 29.98], [-9.19, 1.35, 29.8], [-6.02, 1.42, 28.79], [-7.19, 4.18, 28.64], [-3.15, 1.4, 28.53], [-4.18, 4.38, 28.44], [-1.1, 4.13, 27.24], [-8.7, 0.04, 27.12], [-8.63, 2.42, 26.72], [-0.86, 1.28, 26.93], [-4.32, 4.35, 26.97], [-9.07, 1.12, 26.2], [-5.74, 4.37, 26.58], [-3.62, 5.53, 26.39], [-3.67, 3.11, 26.48], [-5.95, 1.59, 26.12], [-8.32, 0.89, 24.87], [-2.53, 1.56, 24.85], [-17.14, 4.23, 43.36], [-14.47, 4.22, 43.04], [-11.32, 4.24, 42.01], [-18.62, 0.21, 42.03], [-18.65, 2.64, 42.02], [-10.72, 1.4, 41.92], [-14.46, 4.24, 41.56], [-19.32, 1.41, 41.5], [-15.88, 4.24, 41.06], [-13.78, 5.45, 41.04], [-13.78, 3.04, 41.02], [-16.02, 1.4, 40.73], [-19.22, 1.41, 40.02], [-18.22, 4.24, 39.74], [-12.16, 1.4, 39.63], [-11.02, 4.24, 39.38], [-14.28, 4.24, 38.36], [-16.67, 0.19, 38.17], [-16.68, 2.61, 38.17], [-14.59, 1.41, 38.14], [-10.98, 4.24, 37.9], [-15.99, 1.41, 37.65], [-19.6, 4.24, 37.41], [-11.69, 5.45, 37.38], [-11.65, 3.02, 37.38], [-19.29, 1.4, 37.18], [-16.03, 1.41, 36.18], [-17.2, 4.22, 36.02], [-13.18, 1.42, 35.84], [-14.34, 4.23, 35.68], [-11.09, 4.24, 34.67], [-18.7, 0.2, 34.48], [-18.72, 2.62, 34.47], [-10.79, 1.42, 34.44], [-14.39, 4.24, 34.2], [-19.4, 1.4, 33.96], [-15.8, 4.24, 33.72], [-13.72, 5.46, 33.69], [-13.69, 3.03, 33.68], [-16.1, 1.41, 33.49], [-19.35, 1.39, 32.49], [-18.19, 4.25, 32.32], [-12.19, 1.39, 32.15], [-11.02, 4.24, 31.99], [-14.28, 4.24, 30.98], [-16.66, 0.19, 30.79], [-16.69, 2.61, 30.78], [-14.59, 1.4, 30.75], [-10.94, 4.22, 30.51], [-16.0, 1.41, 30.27], [-19.55, 4.21, 30.03], [-11.57, 5.45, 29.96], [-11.64, 3.02, 29.97], [-19.28, 1.38, 29.81], [-16.06, 1.42, 28.78], [-17.2, 4.25, 28.53], [-13.17, 1.38, 28.56], [-14.36, 4.42, 28.43], [-10.89, 4.11, 27.01], [-18.83, 0.0, 26.78], [-18.81, 2.41, 26.5], [-10.51, 1.1, 25.96], [-14.28, 4.34, 26.95], [-19.56, 1.18, 26.29], [-15.64, 4.3, 26.38], [-13.55, 5.52, 26.43], [-13.53, 3.11, 26.59], [-16.21, 1.56, 26.08], [-19.83, 1.01, 24.78], [-12.64, 1.63, 24.74]], "relaxed_positions_A": [[-16.03, 5.24, 7.72], [-14.03, 4.08, 7.04], [-14.02, 2.85, 9.16], [-16.03, 1.43, 9.27], [-16.03, 5.65, 11.27], [-14.02, 4.22, 11.23], [-14.03, 2.83, 13.26], [-16.03, 1.42, 13.26], [-16.03, 0.0, 15.26], [-14.03, 4.25, 15.26], [-14.03, 2.83, 17.26], [-16.03, 1.42, 17.26], [-16.05, 5.65, 19.23], [-14.03, 4.24, 19.24], [-14.04, 2.8, 21.23], [-16.07, 1.45, 21.21], [-16.09, 5.21, 22.67], [-14.04, 4.13, 23.29], [-12.03, 5.24, 7.72], [-10.02, 4.08, 7.04], [-10.02, 2.85, 9.16], [-12.02, 1.43, 9.27], [-12.02, 5.65, 11.27], [-10.02, 4.22, 11.23], [-10.02, 2.83, 13.26], [-12.02, 1.42, 13.26], [-12.02, 0.0, 15.26], [-10.02, 4.25, 15.26], [-10.02, 2.83, 17.26], [-12.02, 1.42, 17.26], [-12.0, 5.64, 19.21], [-10.0, 4.22, 19.29], [-9.94, 2.81, 21.34], [-12.0, 1.43, 21.2], [-11.98, 5.08, 22.52], [-10.09, 4.01, 23.47], [-8.02, 5.24, 7.72], [-6.01, 4.08, 7.04], [-6.01, 2.85, 9.16], [-8.02, 1.43, 9.27], [-8.01, 5.65, 11.27], [-6.01, 4.22, 11.23], [-6.01, 2.83, 13.26], [-8.01, 1.42, 13.26], [-8.01, 0.0, 15.26], [-6.01, 4.25, 15.26], [-6.01, 2.83, 17.26], [-8.01, 1.42, 17.26], [-8.0, 5.67, 19.3], [-6.01, 4.23, 19.29], [-6.08, 2.87, 21.37], [-8.01, 1.34, 21.36], [-8.14, 5.53, 23.37], [-6.08, 4.1, 23.48], [-4.01, 5.24, 7.72], [-2.01, 4.08, 7.04], [-2.0, 2.85, 9.16], [-4.01, 1.43, 9.27], [-4.01, 5.65, 11.27], [-2.0, 4.22, 11.23], [-2.0, 2.83, 13.26], [-4.01, 1.42, 13.26], [-4.01, 0.0, 15.26], [-2.0, 4.25, 15.26], [-2.0, 2.83, 17.26], [-4.01, 1.42, 17.26], [-4.01, 0.02, 19.29], [-2.0, 4.25, 19.28], [-1.94, 2.9, 21.35], [-4.01, 1.48, 21.32], [-4.08, 5.17, 22.75], [-1.93, 4.27, 23.38], [-0.0, 5.24, 7.72], [-18.04, 4.08, 7.04], [-18.03, 2.85, 9.16], [-0.0, 1.43, 9.27], [-20.04, 5.65, 11.27], [-18.03, 4.22, 11.23], [-18.03, 2.83, 13.26], [0.0, 1.42, 13.26], [0.0, 0.0, 15.26], [-18.03, 4.25, 15.26], [-18.03, 2.83, 17.26], [-20.04, 1.42, 17.26], [-0.01, 0.02, 19.3], [-18.05, 4.24, 19.27], [-18.08, 2.91, 21.35], [-20.01, 1.42, 21.33], [-19.86, 5.6, 23.29], [-17.98, 4.06, 23.51], [-7.12, 4.23, 43.36], [-4.46, 4.22, 43.03], [-1.31, 4.23, 42.01], [-8.61, 0.2, 42.02], [-8.64, 2.63, 42.01], [-0.7, 1.39, 41.91], [-4.45, 4.23, 41.55], [-9.31, 1.41, 41.49], [-5.87, 4.23, 41.05], [-3.77, 5.44, 41.03], [-3.77, 3.03, 41.01], [-6.0, 1.4, 40.73], [-9.2, 1.4, 40.01], [-8.21, 4.24, 39.74], [-2.15, 1.4, 39.62], [-1.01, 4.24, 39.37], [-4.27, 4.23, 38.36], [-6.66, 0.19, 38.16], [-6.67, 2.61, 38.17], [-4.57, 1.4, 38.13], [-0.97, 4.23, 37.89], [-5.98, 1.4, 37.64], [-9.58, 4.23, 37.4], [-1.67, 5.44, 37.37], [-1.64, 3.02, 37.37], [-9.28, 1.4, 37.18], [-6.02, 1.4, 36.17], [-7.19, 4.22, 36.01], [-3.17, 1.42, 35.83], [-4.33, 4.22, 35.67], [-1.08, 4.24, 34.67], [-8.69, 0.19, 34.47], [-8.71, 2.61, 34.47], [-0.77, 1.41, 34.43], [-4.37, 4.23, 34.2], [-9.38, 1.4, 33.95], [-5.78, 4.24, 33.72], [-3.71, 5.45, 33.68], [-3.68, 3.03, 33.67], [-6.09, 1.4, 33.48], [-9.34, 1.39, 32.48], [-8.18, 4.24, 32.32], [-2.18, 1.38, 32.14], [-1.01, 4.24, 31.98], [-4.27, 4.23, 30.97], [-6.65, 0.18, 30.78], [-6.68, 2.61, 30.78], [-4.57, 1.4, 30.75], [-0.93, 4.23, 30.5], [-5.98, 1.4, 30.26], [-9.53, 4.17, 30.04], [-1.58, 5.45, 29.97], [-1.61, 3.02, 29.97], [-9.2, 1.35, 29.77], [-6.03, 1.42, 28.78], [-7.2, 4.16, 28.62], [-3.15, 1.4, 28.53], [-4.21, 4.39, 28.45], [-1.09, 4.12, 27.22], [-8.7, 0.02, 27.11], [-8.61, 2.4, 26.73], [-0.84, 1.27, 26.95], [-4.33, 4.34, 26.98], [-9.06, 1.12, 26.21], [-5.74, 4.35, 26.57], [-3.63, 5.52, 26.4], [-3.65, 3.1, 26.51], [-5.94, 1.57, 26.1], [-8.32, 0.89, 24.87], [-2.52, 1.56, 24.86], [-17.14, 4.23, 43.36], [-14.48, 4.22, 43.03], [-11.32, 4.23, 42.01], [-18.62, 0.2, 42.02], [-18.66, 2.63, 42.01], [-10.72, 1.39, 41.91], [-14.47, 4.23, 41.55], [-19.32, 1.41, 41.49], [-15.88, 4.23, 41.05], [-13.79, 5.44, 41.03], [-13.79, 3.03, 41.01], [-16.02, 1.4, 40.73], [-19.22, 1.4, 40.01], [-18.23, 4.24, 39.74], [-12.17, 1.4, 39.62], [-11.03, 4.24, 39.37], [-14.29, 4.23, 38.36], [-16.68, 0.19, 38.16], [-16.69, 2.61, 38.17], [-14.59, 1.4, 38.13], [-10.99, 4.23, 37.89], [-16.0, 1.4, 37.64], [-19.6, 4.23, 37.4], [-11.69, 5.44, 37.37], [-11.66, 3.02, 37.37], [-19.3, 1.4, 37.18], [-16.04, 1.4, 36.17], [-17.21, 4.22, 36.01], [-13.18, 1.42, 35.83], [-14.35, 4.22, 35.67], [-11.1, 4.24, 34.67], [-18.71, 0.19, 34.47], [-18.73, 2.61, 34.47], [-10.79, 1.41, 34.43], [-14.39, 4.23, 34.2], [-19.4, 1.4, 33.95], [-15.8, 4.24, 33.72], [-13.73, 5.45, 33.68], [-13.69, 3.03, 33.67], [-16.11, 1.4, 33.48], [-19.36, 1.39, 32.48], [-18.19, 4.24, 32.32], [-12.2, 1.38, 32.14], [-11.03, 4.24, 31.98], [-14.29, 4.23, 30.97], [-16.67, 0.18, 30.78], [-16.7, 2.61, 30.78], [-14.59, 1.4, 30.75], [-10.95, 4.22, 30.5], [-16.0, 1.4, 30.26], [-19.55, 4.21, 30.03], [-11.58, 5.45, 29.95], [-11.64, 3.02, 29.97], [-19.28, 1.38, 29.79], [-16.06, 1.42, 28.78], [-17.21, 4.24, 28.51], [-13.17, 1.38, 28.55], [-14.37, 4.41, 28.43], [-10.89, 4.1, 26.97], [-18.82, -0.01, 26.77], [-18.79, 2.4, 26.51], [-10.51, 1.11, 25.97], [-14.28, 4.34, 26.96], [-19.55, 1.17, 26.3], [-15.64, 4.3, 26.37], [-13.54, 5.52, 26.45], [-13.54, 3.1, 26.59], [-16.17, 1.55, 26.08], [-19.83, 1.01, 24.79], [-12.64, 1.62, 24.74]], "largest_force_eV_per_A": 0.056}, "notes_on_the_results": {"warnings": ["K₂SO₄'s bare levels, and so the dipole, are those of its partly filled plane, and may be far from a real surface's. So may the line-up, where the crystals hardly bond."]}, "run_times": ["structure search with the learned potential PET-MAD and D3 (230 atoms): 1,127 s on 16 vCPUs (AMD EPYC).", "r²SCAN+rVV10 potentials and edges of a bulk crystal in our DFT code, 2 runs (2 to 28 atoms): 4 to 11 s each on 16 vCPUs (AMD EPYC).", "HSE06 band edges of a bulk crystal in our DFT code (2 atoms): 6 s on 16 vCPUs (AMD EPYC).", "HSE06 band edges of a bulk crystal in our DFT code (28 atoms): 6 s on 60 vCPUs (AMD EPYC).", "r²SCAN+rVV10 relaxation of a slab in our DFT code, 5 runs (90 to 230 atoms): 87 to 1,797 s each on 16 vCPUs (Intel Xeon).", "r²SCAN+rVV10 single point of a slab in our DFT code, 5 runs (90 to 230 atoms): 94 to 844 s each on 16 vCPUs (Intel Xeon)."]}